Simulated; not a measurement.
{"formula": "LaBS3", "space_group": "Pna2_1", "property": "Bader charges", "method": {"name": "r²SCAN, with Bader's analysis of the density", "program": "our DFT code", "known_error": "In our tests on over 100 crystals, our DFT code's and VASP's mean charges of an element differed by 0.01 e in the median, and by about 0.3 e at most, in perchlorates, where our DFT code's match a calculation with all the electrons."}, "notes": ["A Bader charge is not an oxidation state: in a salt it's usually smaller, and in an alloy it also counts how the atoms share the space.", "Our own script averages the atoms' charges, and gives any maximum of the density on a bond between two like atoms of a non-metal or metalloid to those atoms.", "The remaining notes are on the crystal's structure and ground state.", "The gap in r²SCAN is typically 20 to 30% too narrow, by our tests."], "values": {"mean_charges_e": {"La": 1.98, "B": 1.76, "S": -1.25}, "mean_basin_volumes_Å3": {"La": 20.6, "B": 4.2, "S": 27.3}}, "structure": {"cell": {"a": 7.805, "b": 6.04, "c": 9.033}, "sites": [["La", "4a", 0.1138, 0.0738, 0], ["B", "4a", 0.1479, 0.5939, 0.1719], ["S", "4a", 0.0052, 0.5896, 0.0149], ["S", "4a", 0.1719, 0.8347, 0.2917], ["S", "4a", 0.2034, 0.8659, 0.7037]], "relaxed_in": "r²SCAN", "starting_structure": "a guess, made by putting other elements into another crystal's structure, and relaxing or resizing it with learned potentials"}, "ground_state": {"method": "r²SCAN", "program": "our DFT code", "energy_above_hull_meV_per_atom": 0, "magnetic_order": "none"}, "run_times": {"this_property": ["Our DFT code, r²SCAN single point with Bader charges (20 atoms, 96 k-points): 46 s on 4 vCPUs (AMD EPYC)."]}}